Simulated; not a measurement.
{"subject": "Segregation of Ru to the Σ5 (310)[001] symmetric tilt boundary of Cu (fcc)", "series": ["Guests at the Σ5 (310)[001] symmetric tilt boundary of Cu (fcc), in which the guest changes", "Ru at the grain boundaries of Cu (fcc), in which the boundary changes", "Ru at the Σ5 (310)[001] symmetric tilt boundary of fcc metals, in which the host changes"], "method": "Plane-wave PAW r²SCAN, at a cutoff of 450 eV, with no spin–orbit coupling, zero-point energy or entropy. The periodic cell has 160 sites and one guest for every 0.81 nm² of the boundary, 9.1 Å from its images. Its size is fixed, and its second boundary, whose atoms are held, is 11.6 Å away. The learned potential PET-MAD proposed forms at the boundary from 22 starts. r²SCAN relaxed 7 of those forms, mostly the likeliest to be lowest. The perfect crystal, in a cell of 108 sites, was searched likewise. The starts had the guest both on sites and in holes, and an atom that it replaces goes to the perfect crystal. A guest beside a vacancy wasn't tried, and a large one may lie lower there. Relaxations ran to 0.015 eV/Å, looser than the program's default, on 4 k-points with a Gaussian smearing of 0.25 eV. Each energy is a single point on 32 k-points, at a smearing of 0.15 eV, with a search for lower electronic states, extrapolated to no smearing. In those the program solves a few k-points and interpolates to the rest, which isn't its default, and the search's trials take a coarser mesh. The other cells' meshes are about as dense. The other methods are such single points on r²SCAN's lowest structures, scaled to their own volume of Cu: PBEsol (360 eV, lengths × 0.9964) and RPBE (360 eV, lengths × 1.0269). Neighbours are an element's atoms up to 1.25 times as far as its nearest. A segregation energy is a form's energy less that of the guest's lowest form in the perfect crystal, so a negative one means that the boundary binds it. Whether the guest would dissolve or precipitate isn't tested.", "known_errors": "In our tests on 14 cases in metals, twice the area moved the lowest segregation energy by 0.04 eV on average (6% of the mean size, and at most 0.20 eV), and the change in the work of separation by 0.05 eV on average (5% of the mean size, and at most 0.39 eV). Harder searches on other potentials found a form over 0.05 eV lower, in the bulk or at the boundary, in none of 40 random cases, and on the faces in 1 of 40.", "lab_check": "This sort missed its lab check, of segregation energies in metals. Differences between guests' enthalpies in one metal were off by 0.43 eV, or 139% of their measured size. The median of three of our higher-energy boundaries stood for a polycrystal. Ours is the lowest site's energy at 0 K, while a measurement is made hot, and averages over many sites.", "clean_boundary": {"method": "r²SCAN", "crystal": "fcc", "sigma": 5, "disorientation_deg": 36.87, "energy_J_m2": 0.972, "excess_volume_A": 0.33, "work_of_separation_J_m2": 2.82, "roomiest_hole_radius_A": 2.03, "roomiest_hole_radius_in_the_bulk_A": 1.79, "repeat_in_coincidence_cells": 1, "found_by": "A search of 1,189 trials on interatomic potentials, ranked by the learned PET-MAD, varied the grains' slide, the boundary's number of atoms and its repeat, at the crystal's composition. r²SCAN relaxed the lowest candidates, and this is the lowest of those that ended soundly, or the simplest that ties with it."}, "in_the_perfect_crystal": [{"form": "in place of Cu", "r²SCAN": {"site_without_the_guest": {"neighbours": "12 Cu at a mean 2.53 Å", "Voronoi_volume_A3": 11.4}, "guest_to_neighbours_A": {"Cu": [2.55, 2.55, 2.56, 2.56, 2.56, 2.56, 2.56, 2.56, 2.56, 2.56, 2.56, 2.56]}, "guest_Voronoi_volume_A3": 11.8, "largest_move_of_the_host_A": 0.03, "guest_Bader_charge_e": -0.25, "guest_Hirshfeld_moment_muB": 0.0}, "PBEsol": {"guest_Hirshfeld_moment_muB": 0.0}, "RPBE": {"guest_Hirshfeld_moment_muB": 0.0}}], "at_the_boundary": [{"form": "in place of Cu, on the plane (the roomiest site)", "such_places_per_nm2": 4.95, "r²SCAN": {"site_without_the_guest": {"neighbours": "14 Cu at a mean 2.75 Å", "Voronoi_volume_A3": 14.1}, "guest_to_neighbours_A": {"Cu": [2.62, 2.62, 2.66, 2.66, 2.66, 2.66, 2.82, 2.82, 2.82, 2.82, 2.83, 2.83, 2.86, 2.87]}, "guest_Voronoi_volume_A3": 14.3, "largest_move_of_the_host_A": 0.05, "guest_Bader_charge_e": -0.04, "guest_Hirshfeld_moment_muB": 1.2, "segregation_energy_eV": -0.28}, "PBEsol": {"guest_Hirshfeld_moment_muB": 0.0}, "RPBE": {"guest_Hirshfeld_moment_muB": 0.19}}, {"form": "in place of Cu, 2.1 Å from the plane", "such_places_per_nm2": 9.89, "r²SCAN": {"site_without_the_guest": {"neighbours": "12 Cu at a mean 2.56 Å", "Voronoi_volume_A3": 11.8}, "guest_to_neighbours_A": {"Cu": [2.46, 2.47, 2.55, 2.55, 2.56, 2.56, 2.58, 2.58, 2.61, 2.62, 2.74, 2.75]}, "guest_Voronoi_volume_A3": 12.2, "largest_move_of_the_host_A": 0.1, "guest_Bader_charge_e": -0.23, "guest_Hirshfeld_moment_muB": 0.0, "segregation_energy_eV": -0.06}}, {"form": "in place of Cu, 3.3 Å from the plane", "such_places_per_nm2": 9.89, "r²SCAN": {"site_without_the_guest": {"neighbours": "12 Cu at a mean 2.53 Å", "Voronoi_volume_A3": 11.4}, "guest_to_neighbours_A": {"Cu": [2.49, 2.54, 2.54, 2.55, 2.56, 2.56, 2.57, 2.57, 2.57, 2.57, 2.58, 2.58]}, "guest_Voronoi_volume_A3": 11.8, "largest_move_of_the_host_A": 0.06, "guest_Bader_charge_e": -0.23, "guest_Hirshfeld_moment_muB": 0.0, "segregation_energy_eV": -0.01}}, {"form": "in place of Cu, 1.6 Å from the plane", "such_places_per_nm2": 9.89, "r²SCAN": {"site_without_the_guest": {"neighbours": "11 Cu at a mean 2.54 Å", "Voronoi_volume_A3": 12.2}, "guest_to_neighbours_A": {"Cu": [2.47, 2.47, 2.55, 2.55, 2.57, 2.57, 2.58, 2.58, 2.62, 2.62, 2.77, 3.0]}, "guest_Voronoi_volume_A3": 12.7, "largest_move_of_the_host_A": 0.1, "guest_Bader_charge_e": -0.18, "guest_Hirshfeld_moment_muB": 0.0, "segregation_energy_eV": 0.02}}, {"form": "on a site of Cu, whose atom it has pushed into a hole, on the plane", "such_places_per_nm2": 4.95, "r²SCAN": {"site_without_the_guest": {"neighbours": "14 Cu at a mean 2.75 Å", "Voronoi_volume_A3": 14.1}, "guest_to_neighbours_A": {"Cu": [2.58, 2.61, 2.62, 2.62, 2.64, 2.65, 2.78, 2.79, 2.79, 2.8, 2.83, 2.84, 2.96, 2.96]}, "guest_Voronoi_volume_A3": 14.1, "largest_move_of_the_host_but_for_the_pushed_atom_A": 0.35, "guest_Bader_charge_e": -0.05, "guest_Hirshfeld_moment_muB": 1.2, "segregation_energy_eV": 0.06}}, {"form": "in place of Cu, 2.7 Å from the plane", "such_places_per_nm2": 9.89, "r²SCAN": {"site_without_the_guest": {"neighbours": "12 Cu at a mean 2.55 Å", "Voronoi_volume_A3": 11.6}, "guest_to_neighbours_A": {"Cu": [2.48, 2.48, 2.53, 2.53, 2.54, 2.57, 2.57, 2.57, 2.59, 2.59, 2.59, 2.77]}, "guest_Voronoi_volume_A3": 12.0, "largest_move_of_the_host_A": 0.08, "guest_Bader_charge_e": -0.24, "guest_Hirshfeld_moment_muB": 0.0, "segregation_energy_eV": 0.07}}, {"form": "in place of Cu, on the plane (the tightest site)", "such_places_per_nm2": 4.95, "r²SCAN": {"site_without_the_guest": {"neighbours": "10 Cu at a mean 2.47 Å", "Voronoi_volume_A3": 11.4}, "guest_to_neighbours_A": {"Cu": [2.47, 2.48, 2.49, 2.49, 2.49, 2.49, 2.55, 2.55, 2.59, 2.59]}, "guest_Voronoi_volume_A3": 12.2, "largest_move_of_the_host_A": 0.08, "guest_Bader_charge_e": -0.29, "guest_Hirshfeld_moment_muB": 0.0, "segregation_energy_eV": 0.42}}], "lowest_form": {"segregation_energy_eV": {"r²SCAN": -0.28, "PBEsol": -0.24, "RPBE": -0.08}, "agreement": "The methods agree on the sign. In r²SCAN, PBEsol and RPBE the boundary binds the guest. They span 0.20 eV, or 71% of the largest."}, "cohesion": {"method": "The cell is parted at the weakest cut that was found for the clean boundary (others may be as weak) by 13 Å of vacuum, with a dipole correction, and relaxed. The change in the work of separation is the guest's energy on the faces less that in its lowest form at the boundary (Rice and Wang's measure), so a positive one strengthens it and a negative one embrittles it. This is ideal brittle parting, with no plasticity, and it matters only as far as the guest gathers there. r²SCAN relaxed 4 of the potential's forms on the faces.", "lab_check": "This sort passed its lab check, of the sign of a guest's effect on cohesion in metals. Most of those measurements are loose, and the size of the change is unchecked.", "with_the_guest_in_its_lowest_form_on_or_just_under_either_face": {"form": "in place of Cu, 2.1 Å beneath the outermost plane of a face", "r²SCAN": {"site_without_the_guest": {"neighbours": "12 Cu at a mean 2.52 Å", "Voronoi_volume_A3": 11.2}, "guest_to_neighbours_A": {"Cu": [2.43, 2.51, 2.51, 2.53, 2.56, 2.56, 2.57, 2.58, 2.58, 2.58, 2.58, 2.59]}, "guest_Voronoi_volume_A3": 11.7, "largest_move_of_the_host_A": 0.09, "guest_Bader_charge_e": -0.21, "guest_Hirshfeld_moment_muB": 0.0, "change_in_work_function_eV": -0.06, "segregation_energy_eV": -0.07}, "PBEsol": {"guest_Hirshfeld_moment_muB": 0.0}, "RPBE": {"guest_Hirshfeld_moment_muB": 0.0}, "change_in_work_of_separation_eV_per_guest": {"r²SCAN": 0.21, "PBEsol": 0.18, "RPBE": 0.01}, "at_this_coverage": {"r²SCAN": {"J_m2": 0.04, "percent_of_the_clean_work": 1.5}}, "agreement": "In r²SCAN and PBEsol it raises the work of separation of the boundary. In RPBE the value is within 0.05 eV of zero. They span 0.20 eV, or 95% of the largest."}, "with_the_guest_left_where_that_cut_finds_it": {"form": "in place of Cu, 0.4 Å beneath the outermost plane of a face, though open to the vacuum", "r²SCAN": {"site_without_the_guest": {"neighbours": "8 Cu at a mean 2.49 Å"}, "guest_to_neighbours_A": {"Cu": [2.53, 2.53, 2.53, 2.54, 2.54, 2.54, 2.54, 2.57]}, "largest_move_of_the_host_A": 0.07, "guest_Bader_charge_e": -0.14, "guest_Hirshfeld_moment_muB": 1.46, "change_in_work_function_eV": 0.09, "segregation_energy_eV": 0.62}, "PBEsol": {"guest_Hirshfeld_moment_muB": 0.0}, "RPBE": {"guest_Hirshfeld_moment_muB": 1.12}, "change_in_work_of_separation_eV_per_guest": {"r²SCAN": 0.9, "PBEsol": 1.03, "RPBE": 0.84}, "at_this_coverage": {"r²SCAN": {"J_m2": 0.18, "percent_of_the_clean_work": 6.3}}, "agreement": "The methods agree on the sign. In r²SCAN, PBEsol and RPBE it raises the work of this parting, which isn't the easiest. They span 0.19 eV, or 18% of the largest."}}, "structure": {"about": "The lowest form at the boundary, relaxed in r²SCAN, in Å, from the guest outwards. The boundary is normal to z.", "cell": [[7.151, 5.654, 0.0], [-7.151, 5.654, 0.0], [0.0, 0.0, 23.268]], "atoms": "Ru 0.00 0.00 0.00; Cu -1.81 -1.89 0.00; Cu 1.81 -1.90 -0.01; Cu 1.80 1.58 -1.15; Cu -1.80 1.58 -1.15; Cu 1.80 1.58 1.15; Cu -1.80 1.59 1.15; Cu 1.78 -0.66 2.08; Cu -1.79 -0.66 2.08; Cu 0.00 -2.36 1.54; Cu 1.78 -0.66 -2.09; Cu -1.79 -0.66 -2.09; Cu 0.00 -2.37 -1.55; Cu 0.00 1.00 2.68; Cu 0.00 1.00 -2.69; Cu 3.55 -0.02 -0.01; Cu -3.56 -0.02 0.00; Cu 0.00 3.29 1.54; Cu 0.00 3.29 -1.55; Cu 0.00 -1.24 3.82; Cu 0.00 -1.24 -3.83; Cu 1.80 3.82 -0.01; Cu -1.81 3.82 0.00; Cu 3.58 -2.36 1.58; Cu -3.58 -2.36 1.58; Cu 3.58 -2.36 -1.59; Cu -3.58 -2.36 -1.59; Cu 3.57 0.99 2.71; Cu -3.58 1.00 2.71; Cu 3.57 0.99 -2.72; Cu -3.57 0.99 -2.72; Cu 1.80 -4.11 1.15; Cu -1.80 -4.11 1.15; Cu -1.80 -4.11 -1.15; Cu 1.80 -4.11 -1.15; Cu 1.78 2.74 3.30; Cu -1.79 2.74 3.30; Cu 1.79 2.74 -3.30; Cu -1.79 2.74 -3.30; Cu 1.78 -2.92 3.29; Cu -1.79 -2.92 3.29; Cu 1.78 -2.92 -3.29; Cu -1.79 -2.92 -3.29; Cu 1.78 0.45 4.39; Cu -1.79 0.45 4.39; Cu 1.78 0.45 -4.39; Cu -1.78 0.45 -4.39; Cu 3.57 -1.24 3.83; Cu 0.00 -4.66 2.70; Cu -3.57 -1.24 3.83; Cu 0.00 -4.66 -2.71; Cu 3.57 -1.24 -3.84; Cu -3.57 -1.24 -3.84; Cu 0.00 2.14 4.97; Cu 0.00 2.14 -4.97; Cu 0.00 5.64 -0.01; Cu 5.36 -0.67 2.11; Cu -5.36 -0.67 2.11; Cu 5.36 -0.67 -2.11; Cu -5.36 -0.67 -2.12; Cu 0.00 4.41 3.83; Cu 0.00 4.41 -3.83; Cu 0.00 -3.50 4.97; Cu 0.00 -3.51 -4.97; Cu 1.78 -1.81 5.54; Cu 0.00 -0.12 6.09; Cu -1.79 -1.81 5.53; Cu 1.78 -1.81 -5.54; Cu -1.79 -1.81 -5.54; Cu 0.00 -0.12 -6.10; Cu 3.57 2.15 4.97; Cu -3.58 2.15 4.97; Cu 3.57 2.15 -4.98; Cu -3.58 2.15 -4.98; Cu 5.36 0.45 4.39; Cu -5.37 0.45 4.39; Cu 5.36 0.45 -4.40; Cu -5.37 0.45 -4.40; Cu 1.78 3.85 5.54; Cu -1.79 3.85 5.54; Cu 1.78 3.85 -5.55; Cu -1.79 3.85 -5.55; Cu 3.57 -0.12 6.09; Cu -3.58 -0.12 6.09; Cu 3.57 -0.12 -6.10; Cu 1.78 1.58 6.66; Cu -3.58 -0.12 -6.10; Cu -1.79 1.58 6.66; Cu 1.78 1.58 -6.66; Cu -1.79 1.58 -6.66; Cu 0.00 -2.38 7.24; Cu -0.01 -2.38 -7.25; Cu 0.00 3.28 7.24; Cu 0.00 3.28 -7.25; Cu 1.78 -4.07 6.66; Cu -1.79 -4.07 6.66; Cu 1.78 -4.07 -6.66; Cu -1.79 -4.07 -6.66; Cu 1.78 -0.69 7.80; Cu -1.79 -0.69 7.80; Cu 1.78 -0.69 -7.81; Cu -1.79 -0.69 -7.81; Cu 0.00 5.54 6.09; Cu 0.00 5.53 -6.10; Cu 0.00 0.99 8.34; Cu 0.00 0.99 -8.34; Cu 3.57 -2.37 7.24; Cu -3.58 -2.37 7.24; Cu 3.57 -2.37 -7.24; Cu -3.58 -2.38 -7.24; Cu 3.57 0.99 8.34; Cu -3.58 0.99 8.34; Cu 3.57 0.99 -8.35; Cu -3.58 0.99 -8.35; Cu 5.36 -0.68 7.80; Cu 5.36 -0.68 -7.81; Cu -5.37 -0.68 7.80; Cu -5.37 -0.68 -7.81; Cu 1.78 2.73 8.92; Cu -1.79 2.73 8.92; Cu 1.78 2.73 -8.93; Cu -1.79 2.73 -8.93; Cu 0.00 -4.66 8.34; Cu 1.78 -2.92 8.93; Cu -0.01 -4.66 -8.35; Cu -1.79 -2.92 8.93; Cu 1.78 -2.92 -8.93; Cu -1.79 -2.92 -8.93; Cu -0.01 -1.26 9.53; Cu -0.01 -1.26 -9.54; Cu 1.78 0.44 10.07; Cu -1.79 0.44 10.07; Cu 1.78 0.44 -10.07; Cu -1.79 0.44 -10.07; Cu 3.57 -1.26 9.53; Cu -3.58 -1.26 9.53; Cu 3.57 -1.26 -9.54; Cu -3.58 -1.26 -9.54; Cu 0.00 4.39 9.53; Cu -0.01 4.39 -9.54; Cu -0.01 2.16 10.48; Cu -0.01 2.16 -10.49; Cu -0.01 -3.49 10.48; Cu -0.01 -3.49 -10.49; Cu 3.57 2.16 10.48; Cu -3.58 2.16 10.48; Cu 3.57 2.16 -10.49; Cu -3.58 2.16 -10.49; Cu 5.36 0.44 10.07; Cu 5.36 0.44 -10.07; Cu -5.37 0.44 10.07; Cu -5.37 0.44 -10.07; Cu -0.01 -0.07 11.63; Cu 1.78 -1.91 11.63; Cu -1.79 -1.91 11.63; Cu 3.57 -0.07 11.63; Cu -3.58 -0.07 11.63; Cu 1.78 3.75 11.63; Cu -1.79 3.75 11.63; Cu -0.01 5.58 11.63"}, "run_times": ["relaxations with the learned potential PET-MAD, which propose the guest's sites, 3 runs (108 to 160 atoms): 229 to 274 s each on 16 vCPUs (AMD EPYC, Intel Xeon).", "r²SCAN relaxation, 6 runs (108 to 160 atoms): 95 to 353 s each on 8 vCPUs (AMD EPYC).", "r²SCAN single point, with a search for lower electronic states, in the DFT code (108 atoms): 354 s on 16 vCPUs (AMD EPYC).", "r²SCAN single point, with a search for lower electronic states, in the DFT code, 11 runs (108 to 161 atoms): 28 to 155 s each on one H200.", "PBEsol stresses of the perfect crystal, for its lattice, in the DFT code (1 atoms): 4 s on 16 vCPUs (AMD EPYC).", "PBEsol single point, with a search for lower electronic states, in the DFT code, 2 runs (108 atoms): 319 to 565 s each on 8 vCPUs (AMD EPYC).", "RPBE stresses of the perfect crystal, for its lattice, in the DFT code (1 atoms): 5 s on 16 vCPUs (AMD EPYC).", "RPBE single point, with a search for lower electronic states, in the DFT code, 2 runs (108 atoms): 466 to 758 s each on 8 vCPUs (AMD EPYC).", "r²SCAN relaxation, 7 runs (160 to 161 atoms): 11 to 22 s each on one H200.", "r²SCAN relaxation (160 atoms): 23 s on one H100.", "r²SCAN single point, with a search for lower electronic states, in the DFT code, 2 runs (160 atoms): 63 to 72 s each on one H100.", "PBEsol single point, with a search for lower electronic states, in the DFT code, 2 runs (160 atoms): 35 to 36 s each on one H200.", "PBEsol single point, with a search for lower electronic states, in the DFT code, 2 runs (160 atoms): 26 to 56 s each on one H100.", "RPBE single point, with a search for lower electronic states, in the DFT code, 3 runs (160 atoms): 26 to 48 s each on one H200.", "r²SCAN relaxation, 5 runs (160 atoms): 147 to 1,136 s each on 16 vCPUs (AMD EPYC).", "PBEsol single point, with a search for lower electronic states, in the DFT code (160 atoms): 970 s on 16 vCPUs (AMD EPYC).", "RPBE single point, with a search for lower electronic states, in the DFT code (160 atoms): 43 s on one H100.", "RPBE single point, with a search for lower electronic states, in the DFT code (160 atoms): 917 s on 16 vCPUs (AMD EPYC)."]}